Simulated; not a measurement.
{"material": "Cmcm ZrSi₂(010) on Pna2₁ MgGeN₂(100)", "family": "metals on semiconductors and insulators", "design": {"substrate": "MgGeN2", "film": "ZrSi2", "fit": 1}, "method": "One abrupt interface between two stoichiometric slabs in vacuum, at 0 K, with the film strained to the substrate. Indices are on the axes of each space group's standard setting. Each crystal was relaxed beforehand in r²SCAN+rVV10 in VASP. The learned potential PET-MAD ranked its faces and endings, and with D3 chose the arrangement, and but for magnetic metals and some other magnets set the film's thinning and inner displacements and each slab's far face, which DFT holds as they are. r²SCAN+rVV10 in our DFT code (PAW, 480 eV, dipole correction) relaxed up to 6 Å on each side of the interface, and the same atoms of each slab alone, for up to three pairs of endings. The values are those of the pair with the highest work of separation less the cost of its two cuts, which is the potential's less what the bare slabs gain in DFT. That pair's bare film is then compared, by its shape, with a table, made once beforehand, of the substrates that this library's calculations relaxed for the same cut of its face. Here the most like of them lies clearly above the lowest in a cell that tiles this one, of those with no more paired anions. So the film is also started from that lowest slab, strained to fit, and relaxed and run in the same way as the search's. It ends 0.35 J/m² lower, so the work of separation, the film's bare levels and the dipole are that film's. Band edges are those of the unstrained bulk crystals in HSE06, plus any spin–orbit shift, lined up by the atoms' potentials in each slab's middle, and followed to the interface along any field there. The spin–orbit shifts of MgGeN₂ are from r²SCAN in VASP.", "check_against_measurements": {"summary": "The barriers were compared with published measurements on 249 pairs, whatever face was measured and with a pair's two barriers related by its measured gap, and were 0.45 eV off for electrons and 0.53 for holes (root mean square), with the largest misses on wide gaps. Their differences between two substrates under one metal beat predicting none, though for electrons only narrowly without the gaps of over 5 eV, but those between two metals on one substrate didn't: they were 0.44 eV off against 0.38, though 70% of those measured at 0.2 eV or more had the right sign. The works were compared with those of 62 pairs, mostly from liquid drops on ceramics or glass and then raised by 28% (the median by which the solid metals' calculated surface energies exceed their liquids' measured surface tensions), and were 0.76 J/m² too high on average, most of all on nitrides, SiC and diamond, and their differences were worse than predicting none (1.04 against 0.54 J/m²). The dipole is unchecked. Where two metals' barriers were calculated to differ by 0.65 eV or more, the measured difference was typically a third of that, so a ranking of metals is the calculation's, and may not hold in real contacts. The 25 electron barriers that were calculated at 0.6 eV or less, with 1.5 eV or more for holes, were 0.5 eV too low on average. About a fifth of the library was added after this comparison: most of its magnets, ordered alloys and semimetals, every crystal of over 24 atoms, and those with Pr, Nd or a noble gas. Eleven electron barriers with those metals, seven of them Cr's, were then 0.77 eV off, or 0.43 without Cr on BN, which was 2.2 eV too low. Three more were stopped unfinished.", "properties": {"electron barrier": {"bar": "missed, with an error in a change of substrate of 0.63 eV, against a bar of 0.40 and 1.31 for predicting no change", "least_change_taken_as_resolved": "0.65 eV"}, "hole barrier": {"bar": "missed, with an error in a change of substrate of 0.80 eV, against a bar of 0.40 and 1.71 for predicting no change", "least_change_taken_as_resolved": "0.8 eV"}}, "failed": {"a barrier's change between two metals on one substrate": "an error of 0.44 eV, against a bar of 0.40 and 0.38 for predicting no change", "work of separation": "an error in a change of 1.04 J/m², against a bar of 0.45 and 0.54 for predicting no change"}}, "known_limit": "Against measurements of liquid metals on crystals with a gap, this method's works of separation did worse than predicting no change. They are those of ideal, clean faces, and can be many times the measured ones, above all on diamond, SiC and nitrides.", "warnings": ["Nothing tests how far the two crystals would react in time, or whether this interface could be grown. Other faces, endings or oxygen contents can give very different values."], "caution": "Some of these results are doubtful; see the notes after them.", "substrate": {"formula": "MgGeN2", "space_group": "Pna2_1", "lattice_lengths_A": [5.491, 6.593, 5.162], "face": "(100)", "cells_in_the_ending": 1, "outer_planes_before_relaxing": "MgGeN₂, MgGeN₂ at 1.0 Å, MgGeN₂ at 2.9 Å", "on_the_relaxed_bare_face": "each element's outermost atom lies at a depth of 0.0 Å for N, 0.1 Å for Mg and 0.5 Å for Ge", "hse06_gap_eV": 4.17, "r2scan_rvv10_gap_without_spin_orbit_coupling_eV": 3.33, "spin_orbit_coupling_included": true, "bare_ionisation_energy_eV": 6.41, "bare_electron_affinity_eV": 2.24}, "film": {"formula": "ZrSi2", "space_group": "Cmcm", "lattice_lengths_A": [3.682, 14.811, 3.664], "face": "(010)", "cells_in_the_ending": 1, "outer_planes_before_relaxing": "Zr, Si at 0.8 Å, Si at 2.3 Å", "on_the_relaxed_bare_face": "each element's outermost atom lies at a depth of 0.0 Å for Si and 0.8 Å for Zr", "note": "The lattice lengths are the unstrained crystal's, and the bare levels the strained film's.", "bare_work_function_eV": 4.69}, "fit": "8 cells of ZrSi₂(010) on 3 of MgGeN₂(100), with [101] along [001], in 102.1 Å² and 264 atoms; the film is strained by −0.6% and −4.8% in the plane and +2.6% along its normal", "values": {"electron_barrier_eV": 1.42, "hole_barrier_eV": 2.75, "work_of_separation_J_per_m2": 2.26, "shortest_distance_across_A": 2.1, "interface_dipole_eV": 1.03}, "standard_errors": {}, "definitions": {"electron_barrier_eV": "The substrate's conduction edge less the Fermi level.", "hole_barrier_eV": "The Fermi level less the substrate's valence edge.", "work_of_separation_J_per_m2": "The energy to part the interface into two relaxed slabs, with the film still strained.", "shortest_distance_across_A": "The shortest distance between an atom of the substrate and one of the film.", "interface_dipole_eV": "How far joining raises the film's levels against the substrate's, from where a common vacuum level puts them."}, "search": ["the learned potential PET-MAD, with D3's dispersion, relaxed 32 placings of 3 pairs of endings, and has a work of separation of 2.69 J/m² for this one, against its own bare slabs", "MgGeN₂ ends, before relaxing and in one cell of its face, in MgGeN₂, MgGeN₂ at 1.0 Å, MgGeN₂ at 2.9 Å", "ZrSi₂ ends, before relaxing and in one cell of its face, in Zr, Si at 0.8 Å, Si at 2.3 Å"], "other_endings": ["with ZrSi₂ ending in Si, Zr at 0.8 Å, Si₂ at 2.9 Å, the search's own cells rank 0.14 J/m² behind in the same DFT, and that pair was taken no further", "with ZrSi₂ ending in Si₂, Zr at 2.1 Å, Si at 2.9 Å, the search's own cells rank 0.25 J/m² behind in the same DFT, and that pair was taken no further"], "bonding": "shortest distance across 2.10 Å (Zr–N, the film's atom first); contacts within 1.17 times their covalent radii and 0.7 Å of both atoms' shortest: Zr–N 7.8 per nm² at 2.10–2.87 Å, Zr–Ge 5.9 per nm² at 2.63–3.28 Å, Zr–Mg 2.9 per nm² at 2.99–3.18 Å", "structure": {"cell_A": [[5.162, 0.0, 0.0], [0.0, 19.779, 0.0], [0.0, 0.0, 46.08]], "symbols": "N Mg Ge N N Ge Mg N N Mg Ge N N Ge Mg N N Mg Ge N N Ge Mg N N Mg Ge N N Ge Mg N N Mg Ge N N Ge Mg N N Mg Ge N N Ge Mg N N Mg Ge N N Ge Mg N N Mg Ge N N Ge Mg N N Mg Ge N N Ge Mg N N Mg Ge N N Ge Mg N N Mg Ge N N Ge Mg N N Mg Ge N N Ge Mg N N Mg Ge N N Ge Mg N N Mg Ge N N Ge Mg N N Mg Ge N N Ge Mg N N Mg Ge N N Ge Mg N N Mg Ge N N Ge Mg N N Mg Ge N N Ge Mg N N Mg Ge N N Ge Mg N N Mg Ge N N Ge Mg N N Mg Ge N N Ge Mg N Si Si Zr Si Si Zr Si Si Zr Si Si Zr Si Si Zr Si Si Zr Si Si Zr Si Si Zr Si Si Zr Si Si Zr Si Si Zr Si Si Zr Si Si Zr Si Si Zr Si Si Zr Si Si Zr Si Si Zr Si Si Zr Si Si Zr Si Si Zr Si Si Zr Si Si Zr Si Si Zr Si Si Zr Si Si Zr Si Si Zr Si Si Zr Si Si Zr Si Si Zr Si Si Zr Si Si Zr Si Si Zr", "substrate_atoms": 168, "positions_from_the_learned_potential_A": [[0.49, 5.69, 6.76], [2.48, 5.78, 6.85], [2.42, 2.52, 7.28], [0.69, 2.59, 7.05], [3.29, 4.04, 7.62], [0.02, 4.23, 7.64], [5.16, 0.78, 7.7], [3.08, 0.94, 7.85], [0.47, 4.23, 9.51], [2.58, 4.14, 9.64], [2.53, 0.81, 9.69], [0.69, 0.7, 9.72], [3.28, 5.89, 10.39], [5.14, 5.75, 10.45], [5.16, 2.48, 10.51], [3.06, 2.35, 10.59], [0.49, 5.65, 12.25], [2.58, 5.78, 12.33], [2.54, 2.47, 12.39], [0.68, 2.59, 12.47], [3.26, 4.0, 13.13], [5.12, 4.13, 13.2], [5.16, 0.81, 13.26], [3.07, 0.95, 13.35], [0.49, 4.24, 14.99], [2.58, 4.11, 15.08], [2.54, 0.83, 15.14], [0.68, 0.71, 15.21], [3.26, 5.89, 15.87], [5.12, 5.76, 15.95], [5.16, 2.48, 16.01], [3.07, 2.35, 16.09], [0.49, 5.65, 17.74], [2.58, 5.78, 17.82], [2.54, 2.47, 17.88], [0.68, 2.59, 17.96], [3.26, 4.0, 18.62], [5.12, 4.13, 18.69], [5.16, 0.81, 18.76], [3.07, 0.95, 18.84], [0.49, 4.25, 20.47], [2.57, 4.11, 20.57], [2.53, 0.83, 20.63], [0.68, 0.71, 20.69], [3.29, 5.88, 21.4], [5.14, 5.76, 21.42], [5.12, 2.5, 21.44], [3.03, 2.34, 21.63], [0.54, 5.57, 23.18], [2.69, 5.71, 23.39], [2.42, 2.39, 23.42], [0.57, 2.54, 23.38], [3.2, 3.85, 24.34], [5.15, 4.09, 24.26], [4.96, 0.77, 24.04], [2.92, 0.92, 24.51], [0.49, 12.28, 6.76], [2.48, 12.37, 6.85], [2.42, 9.12, 7.28], [0.69, 9.18, 7.05], [3.29, 10.63, 7.62], [0.02, 10.82, 7.64], [5.16, 7.37, 7.7], [3.08, 7.53, 7.85], [0.47, 10.82, 9.51], [2.58, 10.74, 9.64], [2.53, 7.4, 9.69], [0.69, 7.29, 9.72], [3.28, 12.49, 10.39], [5.14, 12.34, 10.45], [5.16, 9.07, 10.51], [3.06, 8.94, 10.59], [0.49, 12.24, 12.25], [2.58, 12.37, 12.33], [2.54, 9.06, 12.39], [0.68, 9.18, 12.47], [3.26, 10.6, 13.13], [5.12, 10.72, 13.2], [5.16, 7.41, 13.26], [3.07, 7.54, 13.35], [0.49, 10.84, 14.99], [2.58, 10.7, 15.08], [2.54, 7.42, 15.14], [0.68, 7.3, 15.21], [3.26, 12.48, 15.87], [5.12, 12.36, 15.95], [5.16, 9.08, 16.01], [3.07, 8.94, 16.09], [0.49, 12.24, 17.74], [2.58, 12.37, 17.82], [2.54, 9.06, 17.88], [0.68, 9.18, 17.96], [3.26, 10.6, 18.62], [5.12, 10.72, 18.69], [5.16, 7.41, 18.76], [3.07, 7.54, 18.84], [0.48, 10.84, 20.48], [2.58, 10.71, 20.56], [2.57, 7.42, 20.65], [0.71, 7.31, 20.73], [3.23, 12.49, 21.36], [5.08, 12.36, 21.37], [0.05, 9.1, 21.53], [3.1, 8.97, 21.61], [0.41, 12.25, 23.14], [2.47, 12.37, 23.3], [2.66, 9.06, 23.42], [0.78, 9.2, 23.58], [3.23, 10.66, 24.19], [5.12, 10.81, 24.22], [0.21, 7.34, 24.13], [3.27, 7.54, 24.33], [0.49, 18.88, 6.76], [2.48, 18.96, 6.85], [2.42, 15.71, 7.28], [0.69, 15.78, 7.05], [3.29, 17.23, 7.62], [0.02, 17.42, 7.64], [5.16, 13.96, 7.7], [3.08, 14.12, 7.85], [0.47, 17.42, 9.51], [2.58, 17.33, 9.64], [2.53, 14.0, 9.69], [0.69, 13.89, 9.72], [3.28, 19.08, 10.39], [5.14, 18.94, 10.45], [5.16, 15.67, 10.51], [3.06, 15.53, 10.59], [0.49, 18.83, 12.25], [2.58, 18.97, 12.33], [2.54, 15.65, 12.39], [0.68, 15.78, 12.47], [3.26, 17.19, 13.13], [5.12, 17.31, 13.2], [5.16, 14.0, 13.26], [3.07, 14.13, 13.35], [0.49, 17.43, 14.99], [2.58, 17.3, 15.08], [2.54, 14.02, 15.14], [0.68, 13.89, 15.21], [3.26, 19.07, 15.87], [5.12, 18.95, 15.95], [5.16, 15.67, 16.01], [3.07, 15.54, 16.09], [0.49, 18.83, 17.74], [2.58, 18.97, 17.82], [2.54, 15.65, 17.88], [0.68, 15.78, 17.96], [3.26, 17.19, 18.62], [5.12, 17.31, 18.69], [5.16, 14.0, 18.76], [3.07, 14.13, 18.84], [0.49, 17.43, 20.48], [2.59, 17.3, 20.57], [2.53, 14.02, 20.62], [0.67, 13.91, 20.7], [3.27, 19.08, 21.39], [5.13, 18.95, 21.39], [0.02, 15.69, 21.5], [3.08, 15.53, 21.61], [0.52, 18.84, 23.17], [2.61, 18.92, 23.35], [2.58, 15.61, 23.4], [0.72, 15.74, 23.5], [3.34, 17.13, 24.19], [0.07, 17.36, 24.21], [4.95, 13.99, 24.07], [2.89, 14.05, 24.44], [2.7, 18.44, 39.32], [2.69, 1.13, 39.32], [3.98, 19.68, 37.11], [1.4, 19.68, 36.3], [0.11, 18.44, 34.75], [2.69, 18.44, 33.89], [3.98, 17.21, 31.72], [3.98, 19.68, 31.72], [2.7, 1.13, 29.57], [2.72, 18.46, 28.65], [4.17, 19.69, 27.11], [3.97, 17.19, 26.5], [2.7, 3.6, 39.32], [2.69, 6.08, 39.32], [3.98, 4.84, 37.11], [1.4, 4.84, 36.3], [0.11, 3.61, 34.75], [2.69, 3.61, 33.89], [3.98, 2.37, 31.72], [3.98, 4.84, 31.72], [2.66, 6.07, 29.58], [2.66, 3.59, 28.7], [3.96, 4.87, 27.24], [3.8, 2.4, 26.28], [0.12, 1.13, 39.32], [0.11, 3.61, 39.32], [1.4, 2.37, 37.11], [3.98, 2.37, 36.3], [2.69, 1.14, 34.75], [0.11, 1.14, 33.89], [1.4, 19.68, 31.72], [1.4, 2.37, 31.72], [0.09, 3.61, 29.57], [0.12, 1.12, 28.77], [1.27, 2.36, 27.18], [1.63, 19.73, 26.37], [2.7, 8.55, 39.32], [2.69, 11.02, 39.32], [3.98, 9.79, 37.11], [1.4, 9.79, 36.3], [0.11, 8.56, 34.75], [2.69, 8.55, 33.89], [3.98, 7.32, 31.72], [3.98, 9.79, 31.72], [2.7, 11.04, 29.56], [2.57, 8.54, 28.67], [3.99, 9.74, 27.24], [3.61, 7.3, 26.39], [0.12, 6.08, 39.32], [0.11, 8.55, 39.32], [1.4, 7.32, 37.11], [3.98, 7.32, 36.3], [2.69, 6.08, 34.75], [0.11, 6.08, 33.89], [1.4, 4.84, 31.72], [1.4, 7.32, 31.72], [0.05, 8.57, 29.57], [0.07, 6.11, 28.74], [1.08, 7.37, 27.02], [1.39, 4.82, 26.5], [2.7, 13.49, 39.32], [2.69, 15.97, 39.32], [3.98, 14.73, 37.11], [1.4, 14.73, 36.3], [0.11, 13.5, 34.75], [2.69, 13.5, 33.89], [3.98, 12.26, 31.72], [3.98, 14.73, 31.72], [2.73, 15.97, 29.57], [2.75, 13.51, 28.62], [4.26, 14.67, 27.1], [3.92, 12.18, 26.35], [0.12, 11.02, 39.32], [0.11, 13.5, 39.32], [1.4, 12.26, 37.11], [3.98, 12.26, 36.3], [2.69, 11.03, 34.75], [0.11, 11.03, 33.89], [1.4, 9.79, 31.72], [1.4, 12.26, 31.72], [0.15, 13.49, 29.57], [0.13, 11.03, 28.68], [1.36, 12.32, 27.13], [1.44, 9.88, 26.31], [0.12, 15.97, 39.32], [0.11, 18.44, 39.32], [1.4, 17.21, 37.11], [3.98, 17.21, 36.3], [2.69, 15.97, 34.75], [0.11, 15.97, 33.89], [1.4, 14.73, 31.72], [1.4, 17.21, 31.72], [0.13, 18.43, 29.56], [0.17, 15.95, 28.73], [1.42, 17.19, 27.15], [1.73, 14.72, 26.24]], "relaxed_positions_A": [[0.49, 5.69, 6.76], [2.48, 5.78, 6.85], [2.42, 2.52, 7.28], [0.69, 2.59, 7.05], [3.29, 4.04, 7.62], [0.02, 4.23, 7.64], [5.16, 0.78, 7.7], [3.08, 0.94, 7.85], [0.47, 4.23, 9.51], [2.58, 4.14, 9.64], [2.53, 0.81, 9.69], [0.69, 0.7, 9.72], [3.28, 5.89, 10.39], [5.14, 5.75, 10.45], [5.16, 2.48, 10.51], [3.06, 2.35, 10.59], [0.49, 5.65, 12.25], [2.58, 5.78, 12.33], [2.54, 2.47, 12.39], [0.68, 2.59, 12.47], [3.26, 4.0, 13.13], [5.12, 4.13, 13.2], [5.16, 0.81, 13.26], [3.07, 0.95, 13.35], [0.49, 4.24, 14.99], [2.58, 4.11, 15.08], [2.54, 0.83, 15.14], [0.68, 0.71, 15.21], [3.26, 5.89, 15.87], [5.12, 5.76, 15.95], [5.16, 2.48, 16.01], [3.07, 2.35, 16.09], [0.49, 5.65, 17.74], [2.58, 5.78, 17.82], [2.54, 2.47, 17.88], [0.68, 2.59, 17.96], [3.26, 4.0, 18.62], [5.12, 4.13, 18.69], [5.16, 0.81, 18.76], [3.07, 0.95, 18.84], [0.49, 4.24, 20.46], [2.57, 4.11, 20.58], [2.53, 0.84, 20.64], [0.67, 0.72, 20.67], [3.29, 5.88, 21.39], [5.15, 5.76, 21.41], [5.12, 2.5, 21.48], [3.03, 2.35, 21.64], [0.56, 5.57, 23.16], [2.69, 5.69, 23.4], [2.43, 2.39, 23.45], [0.58, 2.54, 23.4], [3.21, 3.86, 24.36], [5.17, 4.11, 24.28], [5.02, 0.75, 24.13], [2.93, 0.93, 24.53], [0.49, 12.28, 6.76], [2.48, 12.37, 6.85], [2.42, 9.12, 7.28], [0.69, 9.18, 7.05], [3.29, 10.63, 7.62], [0.02, 10.82, 7.64], [5.16, 7.37, 7.7], [3.08, 7.53, 7.85], [0.47, 10.82, 9.51], [2.58, 10.74, 9.64], [2.53, 7.4, 9.69], [0.69, 7.29, 9.72], [3.28, 12.49, 10.39], [5.14, 12.34, 10.45], [5.16, 9.07, 10.51], [3.06, 8.94, 10.59], [0.49, 12.24, 12.25], [2.58, 12.37, 12.33], [2.54, 9.06, 12.39], [0.68, 9.18, 12.47], [3.26, 10.6, 13.13], [5.12, 10.72, 13.2], [5.16, 7.41, 13.26], [3.07, 7.54, 13.35], [0.49, 10.84, 14.99], [2.58, 10.7, 15.08], [2.54, 7.42, 15.14], [0.68, 7.3, 15.21], [3.26, 12.48, 15.87], [5.12, 12.36, 15.95], [5.16, 9.08, 16.01], [3.07, 8.94, 16.09], [0.49, 12.24, 17.74], [2.58, 12.37, 17.82], [2.54, 9.06, 17.88], [0.68, 9.18, 17.96], [3.26, 10.6, 18.62], [5.12, 10.72, 18.69], [5.16, 7.41, 18.76], [3.07, 7.54, 18.84], [0.48, 10.84, 20.48], [2.58, 10.71, 20.57], [2.57, 7.43, 20.66], [0.71, 7.32, 20.71], [3.23, 12.49, 21.37], [5.08, 12.36, 21.4], [0.04, 9.1, 21.55], [3.1, 8.97, 21.62], [0.41, 12.25, 23.18], [2.47, 12.36, 23.34], [2.65, 9.06, 23.44], [0.77, 9.18, 23.55], [3.22, 10.65, 24.23], [5.13, 10.78, 24.26], [0.22, 7.32, 24.14], [3.26, 7.54, 24.35], [0.49, 18.88, 6.76], [2.48, 18.96, 6.85], [2.42, 15.71, 7.28], [0.69, 15.78, 7.05], [3.29, 17.23, 7.62], [0.02, 17.42, 7.64], [5.16, 13.96, 7.7], [3.08, 14.12, 7.85], [0.47, 17.42, 9.51], [2.58, 17.33, 9.64], [2.53, 14.0, 9.69], [0.69, 13.89, 9.72], [3.28, 19.08, 10.39], [5.14, 18.94, 10.45], [5.16, 15.67, 10.51], [3.06, 15.53, 10.59], [0.49, 18.83, 12.25], [2.58, 18.97, 12.33], [2.54, 15.65, 12.39], [0.68, 15.78, 12.47], [3.26, 17.19, 13.13], [5.12, 17.31, 13.2], [5.16, 14.0, 13.26], [3.07, 14.13, 13.35], [0.49, 17.43, 14.99], [2.58, 17.3, 15.08], [2.54, 14.02, 15.14], [0.68, 13.89, 15.21], [3.26, 19.07, 15.87], [5.12, 18.95, 15.95], [5.16, 15.67, 16.01], [3.07, 15.54, 16.09], [0.49, 18.83, 17.74], [2.58, 18.97, 17.82], [2.54, 15.65, 17.88], [0.68, 15.78, 17.96], [3.26, 17.19, 18.62], [5.12, 17.31, 18.69], [5.16, 14.0, 18.76], [3.07, 14.13, 18.84], [0.49, 17.44, 20.47], [2.58, 17.31, 20.58], [2.52, 14.02, 20.63], [0.66, 13.91, 20.69], [3.26, 19.09, 21.39], [5.12, 18.97, 21.39], [-0.0, 15.69, 21.48], [3.07, 15.54, 21.59], [0.52, 18.85, 23.14], [2.61, 18.94, 23.38], [2.55, 15.64, 23.39], [0.69, 15.76, 23.44], [3.32, 17.14, 24.18], [0.07, 17.36, 24.19], [4.95, 14.02, 24.11], [2.86, 14.09, 24.43], [2.75, 18.42, 39.42], [2.74, 1.11, 39.43], [4.03, 19.66, 37.22], [1.45, 19.66, 36.41], [0.16, 18.42, 34.86], [2.74, 18.42, 34.0], [4.03, 17.19, 31.83], [4.03, 19.66, 31.83], [2.73, 1.12, 29.67], [2.81, 18.46, 28.71], [4.2, 19.67, 27.1], [4.07, 17.16, 26.54], [2.75, 3.58, 39.42], [2.74, 6.06, 39.43], [4.03, 4.82, 37.22], [1.45, 4.82, 36.41], [0.16, 3.59, 34.86], [2.74, 3.59, 34.0], [4.03, 2.35, 31.83], [4.03, 4.82, 31.83], [2.7, 6.06, 29.66], [2.67, 3.56, 28.74], [3.95, 4.86, 27.3], [3.81, 2.39, 26.31], [0.17, 1.11, 39.42], [0.16, 3.59, 39.43], [1.45, 2.35, 37.22], [4.03, 2.35, 36.41], [2.74, 1.12, 34.86], [0.16, 1.12, 34.0], [1.45, 19.66, 31.83], [1.45, 2.35, 31.83], [0.12, 3.59, 29.65], [0.16, 1.09, 28.8], [1.27, 2.36, 27.2], [1.64, 19.69, 26.48], [2.75, 8.53, 39.42], [2.74, 11.0, 39.43], [4.03, 9.77, 37.22], [1.45, 9.77, 36.41], [0.16, 8.54, 34.86], [2.74, 8.53, 34.0], [4.03, 7.3, 31.83], [4.03, 9.77, 31.83], [2.75, 11.02, 29.62], [2.62, 8.51, 28.74], [4.06, 9.7, 27.31], [3.66, 7.29, 26.4], [0.17, 6.06, 39.42], [0.16, 8.53, 39.43], [1.45, 7.3, 37.22], [4.03, 7.3, 36.41], [2.74, 6.06, 34.86], [0.16, 6.06, 34.0], [1.45, 4.82, 31.83], [1.45, 7.3, 31.83], [0.11, 8.55, 29.68], [0.11, 6.09, 28.8], [1.14, 7.36, 27.09], [1.36, 4.82, 26.56], [2.75, 13.47, 39.42], [2.74, 15.95, 39.43], [4.03, 14.71, 37.22], [1.45, 14.71, 36.41], [0.16, 13.48, 34.86], [2.74, 13.48, 34.0], [4.03, 12.24, 31.83], [4.03, 14.71, 31.83], [2.79, 15.96, 29.65], [2.84, 13.52, 28.7], [4.37, 14.63, 27.16], [4.0, 12.11, 26.47], [0.17, 11.0, 39.42], [0.16, 13.48, 39.43], [1.45, 12.24, 37.22], [4.03, 12.24, 36.41], [2.74, 11.01, 34.86], [0.16, 11.01, 34.0], [1.45, 9.77, 31.83], [1.45, 12.24, 31.83], [0.21, 13.47, 29.67], [0.18, 11.0, 28.76], [1.44, 12.3, 27.26], [1.51, 9.87, 26.4], [0.17, 15.95, 39.42], [0.16, 18.42, 39.43], [1.45, 17.19, 37.22], [4.03, 17.19, 36.41], [2.74, 15.95, 34.86], [0.16, 15.95, 34.0], [1.45, 14.71, 31.83], [1.45, 17.19, 31.83], [0.19, 18.41, 29.66], [0.22, 15.93, 28.81], [1.51, 17.15, 27.25], [1.87, 14.68, 26.26]], "largest_force_eV_per_A": 0.066}, "notes_on_the_results": {"warnings": ["Alone, the slab of ZrSi₂ has rearranged, moving an atom of Si by 1.6 Å. Its bare levels are that slab's, and the work is measured against it.", "The joined cell is the search's own, and wasn't started again from the lower bare film, so it may not be the lowest. A lower one would have a higher work, and could have another line-up and dipole.", "The comparison with measurements had each search's own bare slabs and joined cell, so it doesn't test a work that is found this way."]}, "run_times": ["structure search with the learned potential PET-MAD and D3 (264 atoms): 779 s on 16 vCPUs (AMD EPYC).", "r²SCAN+rVV10 potentials and edges of a bulk crystal in our DFT code (16 atoms): 9 s on 16 vCPUs (AMD EPYC).", "HSE06 band edges of a bulk crystal in our DFT code (16 atoms): 14 s on 16 vCPUs (AMD EPYC).", "r²SCAN+rVV10 relaxation of a slab in our DFT code, 7 runs (96 to 264 atoms): 91 to 2,863 s each on 16 vCPUs (AMD EPYC, Intel Xeon).", "r²SCAN+rVV10 single point of a slab in our DFT code, 3 runs (264 atoms): 212 to 392 s each on 60 vCPUs (AMD EPYC, Intel Xeon).", "r²SCAN+rVV10 single point of a slab in our DFT code, 4 runs (96 to 168 atoms): 69 to 149 s each on 16 vCPUs (AMD EPYC, Intel Xeon).", "r²SCAN+rVV10 relaxation of the film that starts from the table's slab in our DFT code (96 atoms): 163 s on 16 vCPUs (Intel Xeon).", "r²SCAN+rVV10 single point of the film that starts from the table's slab in our DFT code (96 atoms): 126 s on 16 vCPUs (Intel Xeon).", "HSE06 band edges of MgGeN₂, at listed points and over the zone, in our DFT code (16 atoms): 16 s on 16 vCPUs (AMD EPYC)."]}